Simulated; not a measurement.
{"formula": "Bi6Ti3TeO18", "space_group": "P1", "property": "band gap", "method": {"name": "HSE06, without phonons or spin–orbit coupling, but for the values that name the coupling", "program": "dft", "known_error": "In our tests on 25 oxides of early transition metals to which it gave 2 to 4 eV, HSE06 missed the measured gap, mostly an edge of absorption, by 0.4 eV on average, and was usually too wide."}, "notes": ["The change that spin–orbit coupling makes to the gap is from HSE06 made self-consistent with it.", "Coordinates of k are in the reciprocal axes of the conventional cell."], "values": {"band_gap_eV": 3.75, "gap_type": "direct", "valence_top_at": "zone-boundary point k = (0.5, −0.5, 0)", "conduction_bottom_at": "zone-boundary point k = (0.5, −0.5, 0)", "least_direct_gap_eV": 3.75, "band_gap_with_spin_orbit_eV": 3.63, "gap_type_with_spin_orbit": "indirect", "least_direct_gap_with_spin_orbit_eV": 3.7}, "structure": {"cell": {"a": 5.355, "b": 5.39, "c": 13.001, "alpha": 90.06, "beta": 101.88, "gamma": 90.17}, "sites": [["Bi", "1a", 0, 0, 0], ["Bi", "1a", 0.069, 0.4882, 0.2043], ["Bi", "1a", 0.2771, 0.4822, 0.6084], ["Bi", "1a", 0.4698, 0.5054, 0.0008], ["Bi", "1a", 0.6044, -0.0001, 0.2019], ["Bi", "1a", 0.7654, 0.0079, 0.6141], ["Ti", "1a", 0.1909, 0.0474, 0.4177], ["Ti", "1a", 0.3586, 0.0377, 0.7761], ["Ti", "1a", 0.8703, 0.5439, 0.7802], ["Te", "1a", 0.6909, 0.5577, 0.4242], ["O", "1a", 0.0495, 0.0741, 0.2794], ["O", "1a", 0.0679, 0.281, 0.7287], ["O", "1a", 0.1135, 0.7778, 0.7322], ["O", "1a", 0.2752, 0.2644, 0.098], ["O", "1a", 0.287, 0.7645, 0.0971], ["O", "1a", 0.3372, 0.0809, 0.5824], ["O", "1a", 0.3895, 0.3635, 0.4119], ["O", "1a", 0.3886, 0.0427, 0.9122], ["O", "1a", 0.4837, 0.8557, 0.4077], ["O", "1a", 0.5686, 0.3401, 0.7514], ["O", "1a", 0.6441, 0.84, 0.7543], ["O", "1a", 0.6802, 0.5479, 0.2782], ["O", "1a", 0.6973, 0.5858, 0.5755], ["O", "1a", 0.7744, 0.2676, 0.0978], ["O", "1a", 0.7858, 0.7655, 0.0991], ["O", "1a", 0.9228, 0.287, 0.4628], ["O", "1a", 0.9734, 0.5407, 0.9157], ["O", "1a", 0.9861, 0.7785, 0.452]], "relaxed_in": "r²SCAN", "starting_structure": "a guess, made by putting other elements into another crystal's structure, and relaxing or resizing it with learned potentials"}, "ground_state": {"method": "r²SCAN", "program": "dft", "energy_above_hull_meV_per_atom": 0, "band_gap_eV": 2.87, "band_gap_with_spin_orbit_eV": 2.84, "magnetic_order": "none"}, "run_times": {"this_property": ["HSE06 single point with band energies, 2 runs (28 atoms): 39 s (12 k-points, bands at 2 k-points) and 95 s (30 k-points, bands at 8 k-points) on 16 vCPUs (AMD EPYC).", "HSE06+SOC single point with band energies (28 atoms, 12 k-points, bands at 2 k-points): 3.6 min on 32 vCPUs (AMD EPYC).", "Together these used 2.5 vCPU-hours."]}}